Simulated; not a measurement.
{"material": "Pm-3m PbTiO₃(110) on Pmc2₁ InGaN₂(100) [wurtzite (11-20)]", "family": "junctions of semiconductors and insulators", "design": {"substrate": "InGaN2", "film": "PbTiO3 Pm-3m", "fit": 1}, "method": "One abrupt interface between two stoichiometric slabs in vacuum, at 0 K, with the film strained to the substrate. Indices are on the axes of each space group's standard setting. Each crystal was relaxed beforehand in r²SCAN+rVV10 in VASP. The learned potential PET-MAD ranked its faces and endings, and with D3 chose the arrangement, and but for magnetic metals and some other magnets set the film's thinning and inner displacements and each slab's far face, which DFT holds as they are. r²SCAN+rVV10 in our DFT code (PAW, 480 eV, dipole correction) relaxed up to 6 Å on each side of the interface, and the same atoms of each slab alone, for up to three pairs of endings. The values are those of the pair with the highest work of separation less the cost of its two cuts, which is the potential's less what the bare slabs gain in DFT. Band edges are those of the unstrained bulk crystals in HSE06, plus any spin–orbit shift from r²SCAN in VASP, lined up by the atoms' potentials in each slab's middle, and followed to the interface along any field there.", "check_against_measurements": {"summary": "The valence offsets were compared with published measurements on 103 pairs, whatever face was measured, and the conduction offsets on 40, many of them derived from measured gaps. They were 0.91 and 0.93 eV off (root mean square). Half of the valence offsets were within 0.38 eV, but 19 missed by over 1 eV, and the worst by 3.9 eV. Sorted afterwards, those with a face that is said to be made neutral by a partly filled plane, or with a warning of a field, did no better than predicting no change, and those with a gap of over 6 eV were about 1.2 eV off. The work and the dipole are unchecked. About a fifth of the library was added after this comparison: most of its magnets, ordered alloys and semimetals, every crystal of over 24 atoms, and those with Pr, Nd or a noble gas.", "properties": {"valence offset": {"bar": "missed, with a mean error in a change of 0.92 eV, against a bar of 0.35 and 1.76 for predicting no change", "least_change_taken_as_resolved": "0.95 eV"}, "conduction offset": {"bar": "missed, with a mean error in a change of 0.70 eV, against a bar of 0.35 and 1.42 for predicting no change", "least_change_taken_as_resolved": "0.95 eV"}}}, "warnings": ["Under this face, InGaN₂'s ordered cell has planes with unlike shares of In and Ga, where a random alloy's are alike. So its bare levels and the values belong to this ordering and ending, and needn't be the alloy's.", "InGaN₂ is a small ordered cell, which stands for a crystal whose mixed atoms are usually disordered. Its gap and band edges may differ from a random one's by a few tenths of an eV.", "Nothing tests how far the two crystals would react in time, or whether this interface could be grown. Other faces, endings or oxygen contents can give very different values."], "caution": "Some of these results are doubtful; see the notes after them.", "substrate": {"formula": "InGaN2", "space_group": "Pmc2_1", "lattice_lengths_A": [3.341, 5.848, 5.45], "face": "(100)", "cells_in_the_ending": 1, "outer_planes_before_relaxing": "Ga₂N₂, In₂N₂ at 1.7 Å", "on_the_relaxed_bare_face": "each element's outermost atom lies at a depth of 0.0 Å for N, 0.3 Å for Ga and 1.6 Å for In", "hse06_gap_eV": 1.59, "r2scan_rvv10_gap_without_spin_orbit_coupling_eV": 0.82, "spin_orbit_coupling_included": true, "bare_ionisation_energy_eV": 6.71, "bare_electron_affinity_eV": 5.11}, "film": {"formula": "PbTiO3", "space_group": "Pm-3m", "lattice_lengths_A": [3.93, 3.93, 3.93], "face": "(110)", "cells_in_the_ending": 1, "outer_planes_before_relaxing": "O, PbTiO at 1.4 Å, O₂ at 2.8 Å (the cut goes through a plane of O₂, and leaves it partly filled, with O)", "on_the_relaxed_bare_face": "each element's outermost atom lies at a depth of 0.0 Å for O, 0.5 Å for Pb and 1.5 Å for Ti", "note": "The lattice lengths are the unstrained crystal's, and the bare levels the strained film's.", "hse06_gap_eV": 2.71, "r2scan_rvv10_gap_without_spin_orbit_coupling_eV": 1.91, "spin_orbit_coupling_included": true, "bare_ionisation_energy_eV": 5.96, "bare_electron_affinity_eV": 3.26}, "fit": "3 cells of PbTiO₃(110) on 2 of InGaN₂(100), with [1-10] along [001], in 63.7 Å² and 217 atoms; the film is strained by −0.8% and −1.9% in the plane and +1.1% along its normal", "values": {"valence_offset_eV": -0.84, "conduction_offset_eV": 0.28, "work_of_separation_J_per_m2": 1.6, "shortest_distance_across_A": 1.88, "interface_dipole_eV": -1.58, "alignment": "straddling (type I), with the lower conduction edge in InGaN₂ and the higher valence edge in InGaN₂"}, "standard_errors": {}, "definitions": {"valence_offset_eV": "The film's valence edge less the substrate's.", "conduction_offset_eV": "The film's conduction edge less the substrate's.", "work_of_separation_J_per_m2": "The energy to part the interface into two relaxed slabs, with the film still strained.", "shortest_distance_across_A": "The shortest distance between an atom of the substrate and one of the film.", "interface_dipole_eV": "How far joining raises the film's levels against the substrate's, from where a common vacuum level puts them."}, "search": ["the learned potential PET-MAD, with D3's dispersion, relaxed 32 placings of 2 pairs of endings, and has a work of separation of 1.52 J/m² for this one", "InGaN₂ ends, before relaxing and in one cell of its face, in Ga₂N₂, In₂N₂ at 1.7 Å", "PbTiO₃ ends, before relaxing and in one cell of its face, in O, PbTiO at 1.4 Å, O₂ at 2.8 Å (the cut goes through a plane of O₂, and leaves it partly filled, with O)", "InGaN₂'s indices are on its ordered cell's axes, and its (100) is the (11-20) face of its parent wurtzite"], "other_endings": ["in the same DFT with InGaN₂ ending in In₂N₂, Ga₂N₂ at 1.7 Å, which ranks 0.19 J/m² behind: valence offset −1.17 eV, conduction offset −0.06 eV, dipole −0.74 eV and work of separation 1.41 J/m², with a bare ionisation energy of 5.53 eV for InGaN₂ and O–In nearest across (its joined cell's furthest atom, of O, moved 2.88 Å; less sure, for a rearranged joined cell and the start of a reaction or of mixing)"], "bonding": "shortest distance across 1.88 Å (O–Ga, the film's atom first); contacts within 1.17 times their covalent radii and 0.7 Å of both atoms' shortest: O–Ga 6.3 per nm² at 1.88–1.98 Å, Ti–N 3.1 per nm² at 2.19–2.56 Å, Pb–N 1.6 per nm² at 2.41 Å", "structure": {"cell_A": [[5.45, 0.0, 0.0], [0.0, 11.697, 0.0], [0.0, 0.0, 56.0]], "symbols": "In In N N Ga Ga N N In In N N Ga Ga N N In In N N Ga Ga N N In In N N Ga Ga N N In In N N Ga Ga N N In In N N Ga Ga N N In In N N Ga Ga N N In In N N Ga Ga N N In In N N Ga Ga N N In In N N Ga Ga N N In In N N Ga Ga N N In In N N Ga Ga N N In In N N Ga Ga N N In In N N Ga Ga N N O Pb Ti O O O Pb Ti O O O Pb Ti O O O Pb Ti O O O Pb Ti O O O Pb Ti O O O Pb Ti O O O Pb Ti O O O Pb Ti O O O Pb Ti O O O Pb Ti O O O Pb Ti O O O Pb Ti O O O Pb Ti O O O Pb Ti O O O Pb Ti O O O Pb Ti O O O Pb Ti O O O Pb Ti O O O Pb Ti O O O Pb Ti O O", "substrate_atoms": 112, "positions_from_the_learned_potential_A": [[0.11, 4.96, 7.09], [2.84, 0.89, 7.1], [2.16, 4.76, 6.99], [4.89, 1.09, 6.99], [2.73, 3.87, 8.61], [0.0, 1.98, 8.61], [4.67, 3.75, 8.6], [1.95, 2.1, 8.6], [0.0, 4.83, 10.3], [2.73, 1.01, 10.31], [2.18, 4.77, 10.31], [4.9, 1.08, 10.3], [2.73, 3.86, 11.97], [0.01, 1.99, 11.97], [4.68, 3.76, 11.97], [1.95, 2.09, 11.97], [0.0, 4.84, 13.64], [2.73, 1.01, 13.64], [2.17, 4.77, 13.64], [4.9, 1.08, 13.64], [2.73, 3.86, 15.31], [0.01, 1.99, 15.31], [4.68, 3.76, 15.31], [1.95, 2.09, 15.31], [0.0, 4.84, 16.98], [2.73, 1.01, 16.98], [2.17, 4.77, 16.98], [4.9, 1.08, 16.98], [2.73, 3.86, 18.65], [0.01, 1.99, 18.65], [4.68, 3.76, 18.65], [1.95, 2.09, 18.65], [0.0, 4.84, 20.32], [2.73, 1.01, 20.32], [2.17, 4.77, 20.32], [4.9, 1.08, 20.32], [2.73, 3.86, 21.99], [0.01, 1.99, 21.99], [4.68, 3.76, 21.99], [1.95, 2.09, 21.99], [0.0, 4.84, 23.66], [2.73, 1.01, 23.66], [2.17, 4.77, 23.66], [4.9, 1.08, 23.66], [2.73, 3.78, 25.24], [0.0, 1.95, 25.33], [4.67, 3.74, 25.32], [1.95, 2.0, 25.38], [5.4, 4.86, 27.0], [2.68, 1.04, 27.2], [2.09, 4.76, 26.77], [4.86, 1.12, 27.02], [2.66, 3.96, 28.37], [5.37, 2.28, 28.53], [4.55, 4.05, 28.8], [1.83, 2.25, 28.77], [0.11, 10.81, 7.09], [2.84, 6.74, 7.1], [2.16, 10.61, 6.99], [4.89, 6.93, 6.99], [2.73, 9.72, 8.61], [0.0, 7.83, 8.61], [4.67, 9.6, 8.6], [1.95, 7.94, 8.6], [0.0, 10.68, 10.3], [2.73, 6.86, 10.31], [2.18, 10.62, 10.31], [4.9, 6.93, 10.3], [2.73, 9.71, 11.97], [0.01, 7.84, 11.97], [4.68, 9.61, 11.97], [1.95, 7.93, 11.97], [0.0, 10.69, 13.64], [2.73, 6.86, 13.64], [2.17, 10.62, 13.64], [4.9, 6.93, 13.64], [2.73, 9.71, 15.31], [0.01, 7.84, 15.31], [4.68, 9.61, 15.31], [1.95, 7.93, 15.31], [0.0, 10.69, 16.98], [2.73, 6.86, 16.98], [2.17, 10.62, 16.98], [4.9, 6.93, 16.98], [2.73, 9.71, 18.65], [0.01, 7.84, 18.65], [4.68, 9.61, 18.65], [1.95, 7.93, 18.65], [0.0, 10.69, 20.32], [2.73, 6.86, 20.32], [2.17, 10.62, 20.32], [4.9, 6.93, 20.32], [2.73, 9.71, 21.99], [0.01, 7.84, 21.99], [4.68, 9.61, 21.99], [1.95, 7.93, 21.99], [0.0, 10.69, 23.66], [2.73, 6.86, 23.66], [2.17, 10.62, 23.66], [4.9, 6.93, 23.66], [2.74, 9.76, 25.34], [0.02, 7.9, 25.29], [4.7, 9.69, 25.43], [1.95, 7.99, 25.27], [5.42, 10.71, 27.25], [2.76, 6.76, 26.81], [2.17, 10.61, 27.07], [4.9, 6.93, 26.89], [2.76, 9.41, 28.46], [0.11, 7.72, 28.5], [4.66, 9.44, 28.96], [2.01, 7.68, 28.48], [1.62, 5.25, 49.01], [2.88, 3.29, 47.98], [0.28, 5.24, 47.89], [5.29, 3.3, 48.08], [3.93, 5.25, 46.63], [1.23, 5.24, 46.34], [0.2, 3.3, 44.99], [2.86, 5.25, 45.14], [2.67, 3.29, 45.08], [1.36, 5.24, 43.68], [4.08, 5.24, 43.68], [2.72, 3.29, 42.27], [5.45, 5.24, 42.27], [5.44, 3.29, 42.27], [4.09, 5.24, 40.87], [1.36, 5.24, 40.87], [0.0, 3.29, 39.46], [2.72, 5.24, 39.46], [2.72, 3.29, 39.46], [1.36, 5.24, 38.06], [4.08, 5.24, 38.06], [2.72, 3.29, 36.65], [5.45, 5.24, 36.65], [5.44, 3.29, 36.65], [4.04, 5.2, 35.23], [1.3, 5.25, 35.23], [0.11, 3.53, 33.93], [2.84, 5.28, 33.7], [2.63, 3.31, 33.85], [1.27, 5.44, 32.41], [4.05, 5.24, 32.33], [2.83, 3.09, 31.06], [0.25, 5.1, 30.81], [0.24, 3.28, 31.28], [1.77, 5.01, 29.78], [1.62, 9.14, 49.01], [2.88, 7.19, 47.98], [0.28, 9.14, 47.89], [5.29, 7.2, 48.08], [3.93, 9.15, 46.63], [1.23, 9.14, 46.34], [0.2, 7.19, 44.99], [2.86, 9.15, 45.14], [2.67, 7.19, 45.08], [1.36, 9.14, 43.68], [4.08, 9.14, 43.68], [2.72, 7.19, 42.27], [5.45, 9.14, 42.27], [5.44, 7.19, 42.27], [4.09, 9.14, 40.87], [1.36, 9.14, 40.87], [0.0, 7.19, 39.46], [2.72, 9.14, 39.46], [2.72, 7.19, 39.46], [1.36, 9.14, 38.06], [4.08, 9.14, 38.06], [2.72, 7.19, 36.65], [5.45, 9.14, 36.65], [5.44, 7.19, 36.65], [4.1, 9.18, 35.19], [1.37, 9.18, 35.27], [0.15, 7.17, 33.82], [2.79, 9.08, 33.71], [2.72, 7.19, 33.94], [1.21, 8.94, 32.54], [3.98, 9.12, 32.22], [2.75, 7.15, 30.69], [0.13, 9.42, 30.92], [5.23, 6.93, 30.26], [1.76, 9.59, 30.09], [1.62, 1.35, 49.01], [2.88, 11.09, 47.98], [0.28, 1.34, 47.89], [5.29, 11.1, 48.08], [3.93, 1.35, 46.63], [1.23, 1.34, 46.34], [0.2, 11.09, 44.99], [2.86, 1.35, 45.14], [2.67, 11.09, 45.08], [1.36, 1.34, 43.68], [4.08, 1.35, 43.68], [2.72, 11.09, 42.27], [5.45, 1.34, 42.27], [5.44, 11.09, 42.27], [4.09, 1.34, 40.87], [1.36, 1.35, 40.87], [0.0, 11.09, 39.46], [2.72, 1.34, 39.46], [2.72, 11.09, 39.46], [1.36, 1.34, 38.06], [4.08, 1.35, 38.06], [2.72, 11.09, 36.65], [5.45, 1.34, 36.65], [5.44, 11.09, 36.65], [3.97, 1.33, 35.37], [1.28, 1.31, 35.19], [0.11, 10.9, 34.0], [2.73, 1.37, 33.97], [2.69, 11.06, 33.75], [1.68, 1.33, 32.31], [4.27, 1.4, 32.73], [2.9, 11.23, 31.21], [0.01, 1.4, 31.41], [0.12, 11.14, 31.34], [4.49, 1.3, 29.88]], "relaxed_positions_A": [[0.11, 4.96, 7.09], [2.84, 0.89, 7.1], [2.16, 4.76, 6.99], [4.89, 1.09, 6.99], [2.73, 3.87, 8.61], [0.0, 1.98, 8.61], [4.67, 3.75, 8.6], [1.95, 2.1, 8.6], [0.0, 4.83, 10.3], [2.73, 1.01, 10.31], [2.18, 4.77, 10.31], [4.9, 1.08, 10.3], [2.73, 3.86, 11.97], [0.01, 1.99, 11.97], [4.68, 3.76, 11.97], [1.95, 2.09, 11.97], [0.0, 4.84, 13.64], [2.73, 1.01, 13.64], [2.17, 4.77, 13.64], [4.9, 1.08, 13.64], [2.73, 3.86, 15.31], [0.01, 1.99, 15.31], [4.68, 3.76, 15.31], [1.95, 2.09, 15.31], [0.0, 4.84, 16.98], [2.73, 1.01, 16.98], [2.17, 4.77, 16.98], [4.9, 1.08, 16.98], [2.73, 3.86, 18.65], [0.01, 1.99, 18.65], [4.68, 3.76, 18.65], [1.95, 2.09, 18.65], [0.0, 4.84, 20.32], [2.73, 1.01, 20.32], [2.17, 4.77, 20.32], [4.9, 1.08, 20.32], [2.73, 3.86, 21.99], [0.01, 1.99, 21.99], [4.68, 3.76, 21.99], [1.95, 2.09, 21.99], [0.0, 4.84, 23.66], [2.73, 1.01, 23.66], [2.17, 4.77, 23.66], [4.9, 1.08, 23.66], [2.72, 3.77, 25.24], [0.0, 1.95, 25.33], [4.67, 3.74, 25.33], [1.95, 2.0, 25.38], [5.41, 4.86, 27.01], [2.67, 1.04, 27.2], [2.09, 4.76, 26.77], [4.85, 1.11, 27.0], [2.65, 3.95, 28.38], [5.37, 2.27, 28.52], [4.54, 4.04, 28.8], [1.82, 2.25, 28.77], [0.11, 10.81, 7.09], [2.84, 6.74, 7.1], [2.16, 10.61, 6.99], [4.89, 6.93, 6.99], [2.73, 9.72, 8.61], [0.0, 7.83, 8.61], [4.67, 9.6, 8.6], [1.95, 7.94, 8.6], [0.0, 10.68, 10.3], [2.73, 6.86, 10.31], [2.18, 10.62, 10.31], [4.9, 6.93, 10.3], [2.73, 9.71, 11.97], [0.01, 7.84, 11.97], [4.68, 9.61, 11.97], [1.95, 7.93, 11.97], [0.0, 10.69, 13.64], [2.73, 6.86, 13.64], [2.17, 10.62, 13.64], [4.9, 6.93, 13.64], [2.73, 9.71, 15.31], [0.01, 7.84, 15.31], [4.68, 9.61, 15.31], [1.95, 7.93, 15.31], [0.0, 10.69, 16.98], [2.73, 6.86, 16.98], [2.17, 10.62, 16.98], [4.9, 6.93, 16.98], [2.73, 9.71, 18.65], [0.01, 7.84, 18.65], [4.68, 9.61, 18.65], [1.95, 7.93, 18.65], [0.0, 10.69, 20.32], [2.73, 6.86, 20.32], [2.17, 10.62, 20.32], [4.9, 6.93, 20.32], [2.73, 9.71, 21.99], [0.01, 7.84, 21.99], [4.68, 9.61, 21.99], [1.95, 7.93, 21.99], [0.0, 10.69, 23.66], [2.73, 6.86, 23.66], [2.17, 10.62, 23.66], [4.9, 6.93, 23.66], [2.74, 9.76, 25.34], [0.02, 7.9, 25.29], [4.7, 9.69, 25.44], [1.96, 7.99, 25.27], [5.41, 10.71, 27.25], [2.76, 6.76, 26.82], [2.16, 10.61, 27.06], [4.9, 6.93, 26.89], [2.76, 9.41, 28.46], [0.11, 7.73, 28.5], [4.66, 9.45, 28.96], [2.01, 7.68, 28.49], [1.63, 5.25, 49.02], [2.89, 3.3, 47.99], [0.29, 5.24, 47.89], [5.3, 3.3, 48.08], [3.94, 5.25, 46.64], [1.24, 5.25, 46.35], [0.21, 3.3, 44.99], [2.87, 5.25, 45.14], [2.68, 3.3, 45.08], [1.37, 5.24, 43.68], [4.09, 5.25, 43.68], [2.73, 3.29, 42.27], [5.45, 5.24, 42.28], [5.45, 3.29, 42.28], [4.09, 5.24, 40.87], [1.37, 5.25, 40.87], [0.01, 3.29, 39.46], [2.73, 5.24, 39.47], [2.73, 3.29, 39.47], [1.37, 5.24, 38.06], [4.09, 5.25, 38.06], [2.73, 3.29, 36.66], [5.45, 5.24, 36.66], [5.45, 3.29, 36.66], [4.05, 5.2, 35.24], [1.31, 5.25, 35.24], [0.09, 3.52, 33.92], [2.83, 5.29, 33.72], [2.64, 3.31, 33.85], [1.27, 5.45, 32.41], [4.04, 5.24, 32.34], [2.85, 3.11, 31.08], [0.26, 5.11, 30.81], [0.25, 3.28, 31.28], [1.75, 5.02, 29.78], [1.63, 9.15, 49.02], [2.89, 7.2, 47.99], [0.29, 9.14, 47.89], [5.3, 7.2, 48.08], [3.94, 9.15, 46.64], [1.24, 9.14, 46.35], [0.21, 7.2, 44.99], [2.87, 9.15, 45.14], [2.68, 7.2, 45.08], [1.37, 9.14, 43.68], [4.09, 9.15, 43.68], [2.73, 7.19, 42.27], [5.45, 9.14, 42.28], [5.45, 7.19, 42.28], [4.09, 9.14, 40.87], [1.37, 9.15, 40.87], [0.01, 7.19, 39.46], [2.73, 9.14, 39.47], [2.73, 7.19, 39.47], [1.37, 9.14, 38.06], [4.09, 9.15, 38.06], [2.73, 7.19, 36.66], [5.45, 9.14, 36.66], [5.45, 7.19, 36.66], [4.11, 9.18, 35.19], [1.39, 9.18, 35.28], [0.13, 7.18, 33.83], [2.78, 9.09, 33.73], [2.73, 7.19, 33.94], [1.21, 8.93, 32.54], [3.99, 9.12, 32.22], [2.77, 7.15, 30.71], [0.14, 9.42, 30.94], [5.22, 6.93, 30.26], [1.76, 9.6, 30.08], [1.63, 1.35, 49.02], [2.89, 11.09, 47.99], [0.29, 1.35, 47.89], [5.3, 11.1, 48.08], [3.94, 1.35, 46.64], [1.24, 1.35, 46.35], [0.21, 11.1, 44.99], [2.87, 1.35, 45.14], [2.68, 11.09, 45.08], [1.37, 1.34, 43.68], [4.09, 1.35, 43.68], [2.73, 11.09, 42.27], [5.45, 1.34, 42.28], [5.45, 11.09, 42.28], [4.09, 1.34, 40.87], [1.37, 1.35, 40.87], [0.01, 11.09, 39.46], [2.73, 1.34, 39.47], [2.73, 11.09, 39.47], [1.37, 1.34, 38.06], [4.09, 1.35, 38.06], [2.73, 11.09, 36.66], [5.45, 1.34, 36.66], [5.45, 11.09, 36.66], [3.99, 1.33, 35.37], [1.29, 1.31, 35.19], [0.08, 10.93, 34.0], [2.73, 1.38, 33.96], [2.71, 11.07, 33.74], [1.7, 1.33, 32.31], [4.3, 1.4, 32.73], [2.93, 11.23, 31.2], [0.04, 1.41, 31.4], [0.12, 11.14, 31.36], [4.5, 1.28, 29.87]], "largest_force_eV_per_A": 0.076}, "notes_on_the_results": {"warnings": ["PbTiO₃'s bare levels, and so the dipole, are those of its partly filled plane, and may be far from a real surface's. So may the line-up, where the crystals hardly bond.", "The joined cell has rearranged, moving an atom of O in PbTiO₃ by 2.3 Å, and another search could end elsewhere.", "The crystals have begun to react or mix, and the values include that. These atoms have lost at least half of their shortest bonds to their own crystal, and are bonded to the other: 1 O of PbTiO₃ (from Ti to Ga)."]}, "run_times": ["structure search with the learned potential PET-MAD and D3 (217 atoms): 1,134 s on 16 vCPUs (AMD EPYC).", "r²SCAN+rVV10 potentials and edges of a bulk crystal in our DFT code, 2 runs (5 to 8 atoms): 4 to 7 s each on 16 vCPUs (AMD EPYC).", "HSE06 band edges of a bulk crystal in our DFT code, 2 runs (5 to 8 atoms): 5 to 22 s each on 16 vCPUs (AMD EPYC).", "r²SCAN+rVV10 relaxation of a slab in our DFT code, 5 runs (105 to 217 atoms): 99 to 1,526 s each on 16 vCPUs (Intel Xeon).", "r²SCAN+rVV10 single point of a slab in our DFT code, 5 runs (105 to 217 atoms): 80 to 374 s each on 16 vCPUs (Intel Xeon)."]}